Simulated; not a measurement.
{"material": "I4₁/amd Zr₉S₂(001) on P-3m1 ZrSe₂(0001)", "family": "metals on semiconductors and insulators", "design": {"substrate": "ZrSe2", "film": "Zr9S2", "fit": 1}, "method": "One abrupt interface between two stoichiometric slabs in vacuum, at 0 K, with the film strained to the substrate. Indices are on the axes of each space group's standard setting. Each crystal was relaxed beforehand in r²SCAN+rVV10 in VASP. The learned potential PET-MAD ranked its faces and endings, and with D3 chose the arrangement, and but for magnetic metals and some other magnets set the film's thinning and inner displacements and each slab's far face, which DFT holds as they are. r²SCAN+rVV10 in our DFT code (PAW, 480 eV, dipole correction) relaxed up to 6 Å on each side of the interface, and the same atoms of each slab alone, for up to three pairs of endings. The values are those of the pair with the highest work of separation less the cost of its two cuts, which is the potential's less what the bare slabs gain in DFT. Band edges are those of the unstrained bulk crystals in HSE06, plus any spin–orbit shift from r²SCAN in VASP, lined up by the atoms' potentials in each slab's middle, and followed to the interface along any field there.", "check_against_measurements": {"summary": "The barriers were compared with published measurements on 249 pairs, whatever face was measured and with a pair's two barriers related by its measured gap, and were 0.45 eV off for electrons and 0.53 for holes (root mean square), with the largest misses on wide gaps. Their differences between two substrates under one metal beat predicting none, though for electrons only narrowly without the gaps of over 5 eV, but those between two metals on one substrate didn't: they were 0.44 eV off against 0.38, though 70% of those measured at 0.2 eV or more had the right sign. The works were compared with those of 62 pairs, mostly from liquid drops on ceramics or glass and then raised by 28% (the median by which the solid metals' calculated surface energies exceed their liquids' measured surface tensions), and were 0.76 J/m² too high on average, most of all on nitrides, SiC and diamond, and their differences were worse than predicting none (1.04 against 0.54 J/m²). The dipole is unchecked. Where two metals' barriers were calculated to differ by 0.65 eV or more, the measured difference was typically a third of that, so a ranking of metals is the calculation's, and may not hold in real contacts. The 25 electron barriers that were calculated at 0.6 eV or less, with 1.5 eV or more for holes, were 0.5 eV too low on average. About a fifth of the library was added after this comparison: most of its magnets, ordered alloys and semimetals, every crystal of over 24 atoms, and those with Pr, Nd or a noble gas. Eleven electron barriers with those metals, seven of them Cr's, were then 0.77 eV off, or 0.43 without Cr on BN, which was 2.2 eV too low. Three more were stopped unfinished.", "properties": {"electron barrier": {"bar": "missed, with an error in a change of substrate of 0.63 eV, against a bar of 0.40 and 1.31 for predicting no change", "least_change_taken_as_resolved": "0.65 eV"}, "hole barrier": {"bar": "missed, with an error in a change of substrate of 0.80 eV, against a bar of 0.40 and 1.71 for predicting no change", "least_change_taken_as_resolved": "0.8 eV"}}, "failed": {"a barrier's change between two metals on one substrate": "an error of 0.44 eV, against a bar of 0.40 and 0.38 for predicting no change", "work of separation": "an error in a change of 1.04 J/m², against a bar of 0.45 and 0.54 for predicting no change"}}, "known_limit": "Against measurements of liquid metals on crystals with a gap, this method's works of separation did worse than predicting no change. They are those of ideal, clean faces, and can be many times the measured ones, above all on diamond, SiC and nitrides.", "warnings": ["Only those faces of Zr₉S₂ that have small cells were tried, so it may have one of lower energy.", "Nothing tests how far the two crystals would react in time, or whether this interface could be grown. Other faces, endings or oxygen contents can give very different values."], "caution": "Some of these results are doubtful; see the notes after them.", "substrate": {"formula": "ZrSe2", "space_group": "P-3m1", "lattice_lengths_A": [3.796, 3.796, 6.192], "face": "(0001)", "cells_in_the_ending": 1, "outer_planes_before_relaxing": "Se, Zr at 1.6 Å", "on_the_relaxed_bare_face": "each element's outermost atom lies at a depth of 0.0 Å for Se and 1.6 Å for Zr", "hse06_gap_eV": 0.85, "r2scan_rvv10_gap_without_spin_orbit_coupling_eV": 0.6, "spin_orbit_coupling_included": true, "bare_ionisation_energy_eV": 5.94, "bare_electron_affinity_eV": 5.1}, "film": {"formula": "Zr9S2", "space_group": "I4_1/amd", "lattice_lengths_A": [9.785, 9.785, 19.189], "face": "(001)", "cells_in_the_ending": 1, "outer_planes_before_relaxing": "Zr₂, Zr₅ at 0.9 Å, Zr at 1.2 Å, Zr₂ at 2.0 Å", "on_the_relaxed_bare_face": "each element's outermost atom lies at a depth of 0.0 Å for Zr and 3.3 Å for S", "note": "The lattice lengths are the unstrained crystal's, and the bare levels the strained film's.", "bare_work_function_eV": 3.64}, "fit": "2 cells of Zr₉S₂(001) on 15 of ZrSe₂(0001), with [1-10] along [7-5-20], in 187.2 Å² and 312 atoms; the film is strained by +0.8% and −3.0% in the plane and +1.1% along its normal", "values": {"electron_barrier_eV": 0.13, "hole_barrier_eV": 0.71, "work_of_separation_J_per_m2": 1.93, "shortest_distance_across_A": 2.59, "interface_dipole_eV": -1.59}, "standard_errors": {"electron_barrier_eV": 0.2, "hole_barrier_eV": 0.2, "interface_dipole_eV": 0.2}, "definitions": {"electron_barrier_eV": "The substrate's conduction edge less the Fermi level.", "hole_barrier_eV": "The Fermi level less the substrate's valence edge.", "work_of_separation_J_per_m2": "The energy to part the interface into two relaxed slabs, with the film still strained.", "shortest_distance_across_A": "The shortest distance between an atom of the substrate and one of the film.", "interface_dipole_eV": "How far joining raises the film's levels against the substrate's, from where a common vacuum level puts them.", "standard_errors": "Rough allowances for tied endings, a field in a slab, charge in r²SCAN's bands or a semimetal's gap on the k-mesh. They aren't statistical, and leave out the method's own error."}, "search": ["the learned potential PET-MAD, with D3's dispersion, relaxed 32 placings of 2 pairs of endings, and has a work of separation of 2.05 J/m² for this one", "ZrSe₂ ends, before relaxing and in one cell of its face, in Se, Zr at 1.6 Å", "Zr₉S₂ ends, before relaxing and in one cell of its face, in Zr₂, Zr₅ at 0.9 Å, Zr at 1.2 Å, Zr₂ at 2.0 Å"], "other_endings": ["in the same DFT with Zr₉S₂ ending in Zr₂, Zr₂ at 0.7 Å, S₄ at 1.1 Å, Zr₂ at 1.4 Å, which ranks 0.72 J/m² behind: electron barrier 0.14 eV, hole barrier 0.71 eV, dipole −1.60 eV and work of separation 1.22 J/m², with a bare work function of 3.63 eV for Zr₉S₂ and Zr–Se nearest across (its joined cell's furthest atom, of Zr, moved 0.45 Å; less sure, for charge in r²SCAN's own bands)"], "bonding": "shortest distance across 2.59 Å (Zr–Se, the film's atom first); contacts within 1.17 times their covalent radii and 0.7 Å of both atoms' shortest: Zr–Se 23.0 per nm² at 2.59–3.20 Å, Zr–Zr 1.6 per nm² at 3.15–3.27 Å", "structure": {"cell_A": [[-3.796, 13.149, 0.0], [-13.286, -3.287, 0.0], [0.0, 0.0, 50.4]], "symbols": "Se Zr Se Se Zr Se Se Zr Se Se Zr Se Se Zr Se Se Zr Se Se Zr Se Se Zr Se Se Zr Se Se Zr Se Se Zr Se Se Zr Se Se Zr Se Se Zr Se Se Zr Se Se Zr Se Se Zr Se Se Zr Se Se Zr Se Se Zr Se Se Zr Se Se Zr Se Se Zr Se Se Zr Se Se Zr Se Se Zr Se Se Zr Se Se Zr Se Se Zr Se Se Zr Se Se Zr Se Se Zr Se Se Zr Se Se Zr Se Se Zr Se Se Zr Se Se Zr Se Se Zr Se Se Zr Se Se Zr Se Se Zr Se Se Zr Se Se Zr Se Se Zr Se Se Zr Se Se Zr Se Se Zr Se Se Zr Se Se Zr Se Se Zr Se Se Zr Se Se Zr Se Se Zr Se Se Zr Se Se Zr Se Se Zr Se Se Zr Se Se Zr Se Se Zr Se Se Zr Se Zr Zr Zr Zr S S S S Zr Zr Zr Zr Zr Zr Zr Zr Zr Zr Zr Zr Zr Zr Zr Zr Zr Zr S S S S Zr Zr Zr Zr Zr Zr Zr Zr Zr Zr Zr Zr Zr Zr Zr Zr Zr Zr S S S S Zr Zr Zr Zr Zr Zr Zr Zr Zr Zr Zr Zr Zr Zr Zr Zr Zr Zr S S S S Zr Zr Zr Zr Zr Zr Zr Zr Zr Zr Zr Zr Zr Zr Zr Zr Zr Zr S S S S Zr Zr Zr Zr Zr Zr Zr Zr Zr Zr Zr Zr Zr Zr Zr Zr Zr Zr S S S S Zr Zr Zr Zr Zr Zr Zr Zr Zr Zr Zr Zr Zr Zr", "substrate_atoms": 180, "positions_from_the_learned_potential_A": [[-9.49, 1.1, 7.07], [-11.39, -0.01, 8.64], [-11.39, 2.19, 10.19], [-9.49, 1.1, 13.21], [-11.39, 0.0, 14.78], [-11.39, 2.19, 16.35], [-9.49, 1.1, 19.41], [-11.39, 0.0, 20.97], [-11.39, 2.19, 22.54], [-9.73, 1.01, 25.35], [-11.54, -0.14, 27.09], [-11.2, 2.09, 28.52], [-11.39, 4.38, 7.07], [-13.29, 3.28, 8.64], [-13.29, 5.48, 10.19], [-11.39, 4.38, 13.21], [-13.29, 3.29, 14.78], [-13.29, 5.48, 16.35], [-11.39, 4.38, 19.41], [-13.29, 3.29, 20.97], [-13.29, 5.48, 22.54], [-11.47, 4.43, 25.49], [-13.33, 3.21, 27.16], [-12.93, 5.47, 28.54], [-13.28, 7.67, 7.07], [-15.19, 6.57, 8.64], [-15.19, 8.77, 10.19], [-13.29, 7.67, 13.21], [-15.18, 6.57, 14.78], [-15.18, 8.77, 16.35], [-13.29, 7.67, 19.41], [-15.18, 6.57, 20.97], [-15.18, 8.77, 22.54], [-13.37, 7.69, 25.6], [-15.07, 6.6, 27.36], [-15.15, 8.82, 29.07], [-5.69, 1.1, 7.07], [-7.6, -0.01, 8.64], [-7.59, 2.19, 10.19], [-5.69, 1.1, 13.21], [-7.59, 0.0, 14.78], [-7.59, 2.19, 16.35], [-5.69, 1.1, 19.41], [-7.59, 0.0, 20.97], [-7.59, 2.19, 22.54], [-5.35, 1.39, 25.43], [-7.43, 0.17, 26.21], [-7.66, 1.92, 28.24], [-7.59, 4.38, 7.07], [-9.49, 3.28, 8.64], [-9.49, 5.48, 10.19], [-7.59, 4.38, 13.21], [-9.49, 3.29, 14.78], [-9.49, 5.48, 16.35], [-7.59, 4.38, 19.41], [-9.49, 3.29, 20.97], [-9.49, 5.48, 22.54], [-7.3, 4.36, 25.62], [-9.48, 3.32, 26.68], [-9.45, 5.41, 28.45], [-9.49, 7.67, 7.07], [-11.39, 6.57, 8.64], [-11.39, 8.77, 10.19], [-9.49, 7.67, 13.21], [-11.39, 6.57, 14.78], [-11.39, 8.77, 16.35], [-9.49, 7.67, 19.41], [-11.39, 6.57, 20.97], [-11.39, 8.77, 22.54], [-9.33, 7.64, 25.41], [-11.28, 6.82, 26.98], [-11.13, 8.79, 28.9], [-11.39, 10.96, 7.07], [-13.29, 9.85, 8.64], [-9.49, -1.09, 10.19], [-11.39, 10.96, 13.21], [-13.29, 9.86, 14.78], [-9.49, -1.1, 16.35], [-11.39, 10.96, 19.41], [-13.29, 9.86, 20.97], [-9.49, -1.1, 22.54], [-11.53, 10.79, 25.46], [-13.18, 9.7, 27.28], [-9.69, -1.23, 29.05], [-1.9, 1.1, 7.07], [-3.8, -0.01, 8.64], [-3.8, 2.19, 10.19], [-1.9, 1.1, 13.21], [-3.8, 0.0, 14.78], [-3.8, 2.19, 16.35], [-1.9, 1.1, 19.41], [-3.8, 0.0, 20.97], [-3.8, 2.19, 22.54], [-1.94, 1.15, 25.82], [-3.93, -0.15, 27.13], [-3.39, 2.52, 29.44], [-3.79, 4.38, 7.07], [-5.7, 3.28, 8.64], [-5.7, 5.48, 10.19], [-3.8, 4.38, 13.21], [-5.69, 3.29, 14.78], [-5.69, 5.48, 16.35], [-3.8, 4.38, 19.41], [-5.69, 3.29, 20.97], [-5.69, 5.48, 22.54], [-3.71, 4.43, 25.83], [-5.45, 3.27, 27.49], [-5.73, 5.63, 29.06], [-5.69, 7.67, 7.07], [-7.6, 6.57, 8.64], [-7.59, 8.77, 10.19], [-5.69, 7.67, 13.21], [-7.59, 6.57, 14.78], [-7.59, 8.77, 16.35], [-5.69, 7.67, 19.41], [-7.59, 6.57, 20.97], [-7.59, 8.77, 22.54], [-5.55, 7.72, 25.69], [-7.52, 6.6, 27.01], [-7.61, 8.57, 28.93], [-7.59, 10.96, 7.07], [-9.49, 9.85, 8.64], [-5.7, -1.09, 10.19], [-7.59, 10.96, 13.21], [-9.49, 9.86, 14.78], [-5.69, -1.1, 16.35], [-7.59, 10.96, 19.41], [-9.49, 9.86, 20.97], [-5.69, -1.1, 22.54], [-7.56, 10.97, 25.47], [-9.46, 9.82, 26.96], [-6.37, -1.05, 28.24], [-11.39, -2.19, 7.07], [-3.8, 13.14, 8.64], [-13.29, -1.09, 10.19], [-11.39, -2.19, 13.21], [0.0, 0.0, 14.78], [-13.29, -1.1, 16.35], [-11.39, -2.19, 19.41], [0.0, 0.0, 20.97], [-13.29, -1.1, 22.54], [-11.41, -2.36, 25.76], [-0.11, 0.07, 27.31], [-13.2, -1.04, 29.08], [-13.28, 1.1, 7.07], [-1.9, 3.28, 8.64], [-1.9, 5.48, 10.19], [-13.29, 1.1, 13.21], [-1.9, 3.29, 14.78], [-1.9, 5.48, 16.35], [-13.29, 1.1, 19.41], [-1.9, 3.29, 20.97], [-1.9, 5.48, 22.54], [-13.34, 1.05, 25.6], [-1.8, 3.34, 27.33], [-1.81, 5.52, 29.02], [-15.18, 4.38, 7.07], [-3.8, 6.57, 8.64], [-3.8, 8.77, 10.19], [-15.18, 4.38, 13.21], [-3.8, 6.57, 14.78], [-3.8, 8.77, 16.35], [-15.18, 4.38, 19.41], [-3.8, 6.57, 20.97], [-3.8, 8.77, 22.54], [-15.18, 4.45, 25.72], [-3.69, 6.62, 27.29], [-3.85, 8.89, 28.88], [-3.79, 10.96, 7.07], [-5.7, 9.85, 8.64], [-5.7, 12.05, 10.19], [-3.8, 10.96, 13.21], [-5.69, 9.86, 14.78], [-5.69, 12.05, 16.35], [-3.8, 10.96, 19.41], [-5.69, 9.86, 20.97], [-5.69, 12.05, 22.54], [-3.78, 10.98, 25.87], [-5.88, 9.93, 27.19], [-5.87, 12.09, 28.94], [-4.82, 0.33, 43.33], [-10.96, 3.87, 43.32], [-13.58, 2.09, 43.01], [-10.72, 7.05, 43.01], [-4.76, 2.9, 43.09], [-7.02, -1.01, 43.09], [-11.0, 1.29, 43.09], [-8.75, 5.2, 43.09], [-7.65, 7.44, 42.42], [-3.37, 4.97, 42.42], [-6.4, 4.66, 41.8], [-9.36, -0.46, 41.8], [-6.67, 1.4, 41.43], [-9.1, 2.8, 41.44], [-12.15, 4.57, 40.61], [-6.39, -1.46, 40.51], [-11.7, 1.61, 40.51], [-9.37, 5.65, 40.51], [-4.05, 2.59, 40.51], [-1.24, 3.74, 40.52], [-6.73, 6.91, 39.5], [-4.29, 5.5, 39.5], [-7.06, 3.51, 39.14], [-8.7, 0.68, 39.14], [-5.5, 0.74, 38.4], [-10.26, 3.45, 38.41], [-8.54, 5.45, 38.04], [-11.13, 0.98, 38.04], [-7.22, -1.26, 38.04], [-4.64, 3.21, 38.04], [-8.45, 10.99, 37.73], [-2.56, 1.42, 37.73], [-13.06, -0.39, 36.95], [-11.24, 9.51, 36.95], [-6.21, 4.97, 36.61], [-9.56, -0.78, 36.61], [-7.88, 2.1, 35.83], [-6.6, -0.59, 35.62], [-4.89, 2.32, 35.62], [-9.16, 4.78, 35.62], [-10.87, 1.87, 35.62], [-12.15, 4.56, 35.42], [-9.08, 9.89, 34.66], [-1.96, 2.45, 34.57], [-11.73, -1.27, 34.31], [-12.58, 10.3, 34.31], [-6.82, 3.95, 33.59], [-8.92, 0.24, 33.52], [-11.41, 1.02, 33.19], [-8.83, 5.73, 33.19], [-4.17, 3.04, 33.18], [-6.88, -1.46, 33.21], [-5.94, 1.05, 32.84], [-9.78, 3.19, 32.92], [-8.2, 11.49, 32.45], [-2.95, 1.03, 31.9], [-13.24, -0.39, 31.82], [-10.93, 9.47, 31.75], [-6.15, 6.84, 31.78], [-8.23, 5.09, 30.78], [-5.24, 3.8, 31.0], [-7.67, -0.91, 30.82], [-10.64, 0.67, 30.76], [-7.98, 2.17, 30.86], [-5.48, 0.92, 29.75], [-11.15, 4.12, 30.13], [-13.36, 5.26, 43.33], [-6.22, 12.09, 43.32], [-8.84, 10.3, 43.01], [-2.18, 2.12, 43.01], [-13.3, 7.84, 43.09], [-2.27, 7.21, 43.09], [-6.26, 9.51, 43.09], [-0.2, 0.27, 43.09], [-12.4, -0.78, 42.42], [-11.91, 9.9, 42.42], [-14.94, 9.59, 41.8], [-4.62, 7.76, 41.8], [-15.21, 6.33, 41.43], [-4.35, 11.02, 41.44], [-3.61, -0.36, 40.61], [-14.93, 3.47, 40.51], [-6.96, 9.83, 40.51], [-0.83, 0.71, 40.51], [-12.6, 7.52, 40.51], [-9.78, 8.67, 40.52], [-11.48, -1.31, 39.5], [-12.83, 10.43, 39.5], [-15.61, 8.44, 39.14], [-3.96, 8.9, 39.14], [-14.04, 5.67, 38.4], [-5.52, 11.67, 38.41], [-13.29, -2.77, 38.04], [-6.39, 9.2, 38.04], [-2.48, 6.96, 38.04], [-13.18, 8.14, 38.04], [-13.2, 2.77, 37.73], [-11.1, 6.35, 37.73], [-8.32, 7.83, 36.95], [-2.7, 4.58, 36.95], [-14.75, 9.9, 36.61], [-4.81, 7.44, 36.61], [-3.14, 10.32, 35.83], [-15.14, 4.34, 35.62], [-13.43, 7.25, 35.62], [-0.62, -0.15, 35.62], [-6.13, 10.09, 35.62], [-3.61, -0.37, 35.42], [-13.89, 1.58, 34.65], [-10.5, 7.54, 34.63], [-7.07, 7.14, 34.49], [-4.03, 5.4, 34.19], [-15.43, 8.86, 33.54], [-4.15, 8.52, 33.51], [-6.66, 9.32, 33.08], [-0.46, 0.75, 33.13], [-12.88, 8.11, 32.93], [-2.11, 6.73, 32.93], [-14.4, 5.92, 33.04], [-5.09, 11.45, 33.08], [-12.77, 3.12, 32.61], [-11.35, 5.88, 32.5], [-8.61, 8.16, 31.71], [-2.26, 4.36, 31.58], [-14.03, 10.29, 31.23], [-3.93, 13.08, 30.69], [-13.01, 7.46, 30.29], [-3.76, 6.93, 30.76], [-5.71, 9.85, 30.66], [-16.07, 7.04, 30.94], [-14.28, 4.34, 30.46], [-8.37, 10.99, 29.69]], "relaxed_positions_A": [[-9.49, 1.1, 7.07], [-11.39, -0.01, 8.64], [-11.39, 2.19, 10.19], [-9.49, 1.1, 13.21], [-11.39, 0.0, 14.78], [-11.39, 2.19, 16.35], [-9.49, 1.1, 19.41], [-11.39, 0.0, 20.97], [-11.39, 2.19, 22.54], [-9.62, 0.96, 25.38], [-11.54, -0.11, 27.05], [-11.2, 2.08, 28.52], [-11.39, 4.38, 7.07], [-13.29, 3.28, 8.64], [-13.29, 5.48, 10.19], [-11.39, 4.38, 13.21], [-13.29, 3.29, 14.78], [-13.29, 5.48, 16.35], [-11.39, 4.38, 19.41], [-13.29, 3.29, 20.97], [-13.29, 5.48, 22.54], [-11.46, 4.37, 25.49], [-13.38, 3.24, 27.18], [-12.92, 5.45, 28.58], [-13.28, 7.67, 7.07], [-15.19, 6.57, 8.64], [-15.19, 8.77, 10.19], [-13.29, 7.67, 13.21], [-15.18, 6.57, 14.78], [-15.18, 8.77, 16.35], [-13.29, 7.67, 19.41], [-15.18, 6.57, 20.97], [-15.18, 8.77, 22.54], [-13.36, 7.66, 25.61], [-15.04, 6.62, 27.44], [-15.18, 8.91, 29.11], [-5.69, 1.1, 7.07], [-7.6, -0.01, 8.64], [-7.59, 2.19, 10.19], [-5.69, 1.1, 13.21], [-7.59, 0.0, 14.78], [-7.59, 2.19, 16.35], [-5.69, 1.1, 19.41], [-7.59, 0.0, 20.97], [-7.59, 2.19, 22.54], [-5.36, 1.31, 25.46], [-7.34, 0.03, 26.34], [-7.67, 1.82, 28.28], [-7.59, 4.38, 7.07], [-9.49, 3.28, 8.64], [-9.49, 5.48, 10.19], [-7.59, 4.38, 13.21], [-9.49, 3.29, 14.78], [-9.49, 5.48, 16.35], [-7.59, 4.38, 19.41], [-9.49, 3.29, 20.97], [-9.49, 5.48, 22.54], [-7.29, 4.37, 25.7], [-9.44, 3.29, 26.69], [-9.47, 5.37, 28.45], [-9.49, 7.67, 7.07], [-11.39, 6.57, 8.64], [-11.39, 8.77, 10.19], [-9.49, 7.67, 13.21], [-11.39, 6.57, 14.78], [-11.39, 8.77, 16.35], [-9.49, 7.67, 19.41], [-11.39, 6.57, 20.97], [-11.39, 8.77, 22.54], [-9.36, 7.64, 25.43], [-11.31, 6.72, 26.94], [-11.13, 8.66, 28.88], [-11.39, 10.96, 7.07], [-13.29, 9.85, 8.64], [-9.49, -1.09, 10.19], [-11.39, 10.96, 13.21], [-13.29, 9.86, 14.78], [-9.49, -1.1, 16.35], [-11.39, 10.96, 19.41], [-13.29, 9.86, 20.97], [-9.49, -1.1, 22.54], [-11.52, 10.73, 25.5], [-13.24, 9.65, 27.36], [-9.68, -1.22, 28.99], [-1.9, 1.1, 7.07], [-3.8, -0.01, 8.64], [-3.8, 2.19, 10.19], [-1.9, 1.1, 13.21], [-3.8, 0.0, 14.78], [-3.8, 2.19, 16.35], [-1.9, 1.1, 19.41], [-3.8, 0.0, 20.97], [-3.8, 2.19, 22.54], [-1.91, 1.17, 25.84], [-3.86, -0.13, 27.22], [-3.38, 2.53, 29.45], [-3.79, 4.38, 7.07], [-5.7, 3.28, 8.64], [-5.7, 5.48, 10.19], [-3.8, 4.38, 13.21], [-5.69, 3.29, 14.78], [-5.69, 5.48, 16.35], [-3.8, 4.38, 19.41], [-5.69, 3.29, 20.97], [-5.69, 5.48, 22.54], [-3.77, 4.4, 25.81], [-5.44, 3.19, 27.54], [-5.73, 5.63, 29.08], [-5.69, 7.67, 7.07], [-7.6, 6.57, 8.64], [-7.59, 8.77, 10.19], [-5.69, 7.67, 13.21], [-7.59, 6.57, 14.78], [-7.59, 8.77, 16.35], [-5.69, 7.67, 19.41], [-7.59, 6.57, 20.97], [-7.59, 8.77, 22.54], [-5.57, 7.73, 25.67], [-7.5, 6.64, 27.07], [-7.7, 8.66, 28.91], [-7.59, 10.96, 7.07], [-9.49, 9.85, 8.64], [-5.7, -1.09, 10.19], [-7.59, 10.96, 13.21], [-9.49, 9.86, 14.78], [-5.69, -1.1, 16.35], [-7.59, 10.96, 19.41], [-9.49, 9.86, 20.97], [-5.69, -1.1, 22.54], [-7.59, 10.97, 25.49], [-9.45, 9.81, 27.0], [-6.26, -1.17, 28.39], [-11.39, -2.19, 7.07], [-3.8, 13.14, 8.64], [-13.29, -1.09, 10.19], [-11.39, -2.19, 13.21], [0.0, 0.0, 14.78], [-13.29, -1.1, 16.35], [-11.39, -2.19, 19.41], [0.0, 0.0, 20.97], [-13.29, -1.1, 22.54], [-11.36, -2.35, 25.71], [-0.05, 0.04, 27.25], [-13.2, -0.97, 29.05], [-13.28, 1.1, 7.07], [-1.9, 3.28, 8.64], [-1.9, 5.48, 10.19], [-13.29, 1.1, 13.21], [-1.9, 3.29, 14.78], [-1.9, 5.48, 16.35], [-13.29, 1.1, 19.41], [-1.9, 3.29, 20.97], [-1.9, 5.48, 22.54], [-13.33, 1.09, 25.57], [-1.82, 3.4, 27.33], [-1.88, 5.53, 29.04], [-15.18, 4.38, 7.07], [-3.8, 6.57, 8.64], [-3.8, 8.77, 10.19], [-15.18, 4.38, 13.21], [-3.8, 6.57, 14.78], [-3.8, 8.77, 16.35], [-15.18, 4.38, 19.41], [-3.8, 6.57, 20.97], [-3.8, 8.77, 22.54], [-15.22, 4.46, 25.71], [-3.71, 6.58, 27.27], [-3.88, 8.84, 28.88], [-3.79, 10.96, 7.07], [-5.7, 9.85, 8.64], [-5.7, 12.05, 10.19], [-3.8, 10.96, 13.21], [-5.69, 9.86, 14.78], [-5.69, 12.05, 16.35], [-3.8, 10.96, 19.41], [-5.69, 9.86, 20.97], [-5.69, 12.05, 22.54], [-3.75, 10.95, 25.85], [-5.88, 9.95, 27.2], [-5.63, 12.05, 28.97], [-4.86, 0.34, 43.37], [-11.0, 3.88, 43.37], [-13.63, 2.09, 43.05], [-10.76, 7.05, 43.05], [-4.8, 2.91, 43.14], [-7.06, -1.0, 43.14], [-11.05, 1.3, 43.13], [-8.79, 5.21, 43.14], [-7.69, 7.45, 42.47], [-3.41, 4.98, 42.47], [-6.44, 4.67, 41.84], [-9.4, -0.46, 41.85], [-6.71, 1.4, 41.47], [-9.14, 2.81, 41.49], [-12.2, 4.57, 40.65], [-6.44, -1.45, 40.55], [-11.75, 1.62, 40.56], [-9.41, 5.65, 40.56], [-4.1, 2.6, 40.55], [-1.28, 3.75, 40.56], [-6.78, 6.92, 39.54], [-4.33, 5.51, 39.55], [-7.11, 3.52, 39.19], [-8.75, 0.69, 39.19], [-5.55, 0.75, 38.45], [-10.31, 3.46, 38.45], [-8.58, 5.46, 38.09], [-11.17, 0.99, 38.09], [-7.27, -1.25, 38.09], [-4.68, 3.22, 38.09], [-8.5, 11.0, 37.77], [-2.61, 1.43, 37.78], [-13.11, -0.38, 36.99], [-11.29, 9.52, 36.99], [-6.26, 4.98, 36.66], [-9.6, -0.77, 36.66], [-7.93, 2.11, 35.87], [-6.65, -0.58, 35.67], [-4.93, 2.33, 35.66], [-9.2, 4.79, 35.67], [-10.92, 1.88, 35.67], [-12.2, 4.57, 35.46], [-9.14, 9.89, 34.72], [-2.0, 2.47, 34.61], [-11.76, -1.23, 34.35], [-12.59, 10.29, 34.36], [-6.88, 3.95, 33.65], [-8.95, 0.26, 33.58], [-11.41, 1.05, 33.23], [-8.84, 5.71, 33.21], [-4.24, 3.06, 33.22], [-6.94, -1.44, 33.23], [-6.02, 1.07, 32.9], [-9.8, 3.19, 32.96], [-8.24, 11.49, 32.55], [-2.97, 1.06, 32.02], [-13.28, -0.33, 31.89], [-11.01, 9.46, 31.72], [-6.17, 6.75, 32.05], [-8.23, 5.13, 30.77], [-5.3, 3.76, 31.03], [-7.74, -0.84, 30.84], [-10.66, 0.62, 30.79], [-7.99, 2.19, 30.85], [-5.42, 0.87, 29.86], [-11.19, 4.08, 30.19], [-13.4, 5.27, 43.37], [-6.26, 12.1, 43.37], [-8.88, 10.31, 43.05], [-2.22, 2.12, 43.05], [-13.34, 7.84, 43.14], [-2.32, 7.22, 43.14], [-6.3, 9.52, 43.13], [-0.25, 0.28, 43.14], [-12.44, -0.77, 42.47], [-11.95, 9.91, 42.47], [-14.98, 9.6, 41.84], [-4.66, 7.76, 41.85], [-15.25, 6.34, 41.47], [-4.39, 11.02, 41.49], [-3.66, -0.36, 40.65], [-14.98, 3.48, 40.55], [-7.0, 9.84, 40.56], [-0.87, 0.72, 40.56], [-12.64, 7.53, 40.55], [-9.82, 8.68, 40.56], [-11.52, -1.3, 39.54], [-12.87, 10.44, 39.55], [-15.65, 8.45, 39.19], [-4.0, 8.91, 39.19], [-14.09, 5.68, 38.45], [-5.56, 11.68, 38.45], [-13.33, -2.76, 38.09], [-6.43, 9.21, 38.09], [-2.52, 6.96, 38.09], [-13.22, 8.15, 38.09], [-13.24, 2.78, 37.77], [-11.15, 6.36, 37.78], [-8.36, 7.83, 36.99], [-2.74, 4.59, 36.99], [-14.8, 9.91, 36.66], [-4.85, 7.45, 36.66], [-3.18, 10.33, 35.87], [-15.19, 4.35, 35.67], [-13.47, 7.26, 35.66], [-0.66, -0.14, 35.67], [-6.17, 10.1, 35.67], [-3.66, -0.36, 35.46], [-13.92, 1.62, 34.73], [-10.56, 7.54, 34.68], [-7.15, 7.16, 34.58], [-4.04, 5.39, 34.26], [-15.46, 8.82, 33.58], [-4.18, 8.55, 33.58], [-6.7, 9.32, 33.17], [-0.46, 0.75, 33.21], [-12.9, 8.08, 33.0], [-2.15, 6.73, 33.01], [-14.43, 5.9, 33.03], [-5.12, 11.46, 33.04], [-12.82, 3.11, 32.65], [-11.38, 5.86, 32.55], [-8.59, 8.2, 31.7], [-2.31, 4.36, 31.64], [-14.03, 10.4, 31.25], [-3.88, 13.21, 30.78], [-13.12, 7.46, 30.31], [-3.8, 6.93, 30.84], [-5.72, 9.57, 30.74], [-16.1, 7.07, 30.88], [-14.31, 4.35, 30.46], [-8.0, 11.22, 29.78]], "largest_force_eV_per_A": 0.052}, "notes_on_the_results": {"warnings": ["The Fermi level has reached r²SCAN's own conduction band, whose carriers hold it back, so the barriers are less sure. The edges are read just behind the relaxed atoms.", "The joined cell has rearranged, moving an atom of Zr in Zr₉S₂ by 2.0 Å, and another search could end elsewhere."]}, "run_times": ["structure search with the learned potential PET-MAD and D3 (312 atoms): 649 s on 16 vCPUs (AMD EPYC).", "r²SCAN+rVV10 potentials and edges of a bulk crystal in our DFT code (3 atoms): 6 s on 16 vCPUs (AMD EPYC).", "HSE06 band edges of a bulk crystal in our DFT code (3 atoms): 7 s on 16 vCPUs (AMD EPYC).", "r²SCAN+rVV10 relaxation of a slab in our DFT code, 2 runs (312 atoms): 1,670 to 2,143 s each on 60 vCPUs (Intel Xeon).", "r²SCAN+rVV10 single point of a slab in our DFT code, 2 runs (312 atoms): 433 to 515 s each on 60 vCPUs (Intel Xeon).", "r²SCAN+rVV10 relaxation of a slab in our DFT code, 3 runs (132 to 180 atoms): 325 to 622 s each on 16 vCPUs (AMD EPYC, Intel Xeon).", "r²SCAN+rVV10 single point of a slab in our DFT code, 3 runs (132 to 180 atoms): 179 to 290 s each on 16 vCPUs (Intel Xeon)."]}